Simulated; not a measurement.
{"film": "amorphous In–Ga–Zn oxide (In:Ga:Zn = 3:2:1)", "defect": "one added Cl", "series": "Added Cl atoms in amorphous In–Ga–Zn oxide (In:Ga:Zn = 3:2:1), from site to site", "method": "Plane-wave PAW DFT in our DFT code, at the one k-point (¼, ¼, ¼) and at the film's own fixed lattice. r²SCAN found the structures, with the middle of a smooth cutoff at 330 eV in the searches and then at 540 eV. HSE06, DD-PBE0 and HISS are single points at those structures, at 510 eV. DD-PBE0 has 1/ε∞ = 0.267 of exact exchange, by the film's calculated ε∞, and HISS is a double range-separated hybrid. An even number of electrons was relaxed without spin, and then tested for a lower magnetic state in r²SCAN, but not in the hybrids. \"HSE06, relaxed\" is no single point, but has each structure converged again in HSE06. At each charge DFT relaxed starting structures about the site. Where a first round of those gave a form of the wanted sort, with an even number of electrons, a learned potential proposed more. The lowest form of that sort was taken, which needn't be the lowest in the cell. Where hops were searched, it then settled, step by step, into any lower minimum that it reaches with its charge kept, either over less than 0.2 eV or, if that minimum is no hop away, by a way no higher than its lowest hop. The film wasn't annealed about it. Only the ion Cl⁻ was searched, between the film's atoms or in the place of an O that it pushes out. The first starts lay within about 3.5 Å of the chosen O, and were followed wherever they relaxed to. A hop moves the defect by over 1.5 Å, or changes which anions are bonded to each other. It keeps its charge all the way, and in r²SCAN has a barrier back of at least 0.15 eV. Ways on which the charge leaves for a band weren't aimed at, and don't count. A move of under 2.5 Å counts only if the ion both loses a metal and gains one. Changing places with an O was hardly searched. A hop may only cross the void that it's in, and leaving that can take several times as much, so the lowest doesn't show how mobile it is. A hop's barrier is r²SCAN's highest saddle over the start, with no zero-point energy or correction for images. Where it has several, those within 0.1 eV of that one were tested too, and some lower ones, as where its prefactor is large. Its rate adds the waiting time over any of them that lengthens the wait by a quarter or more in some method. An untested one may still be the slowest. A rate is along that one way, and counts no time in any minimum but the start. A hop's end may fall further. A single hop may be undone, so these aren't the activation energies of diffusion. Climbing-image nudged elastic bands (NEBs) ran towards the likeliest neighbouring minima. A saddle was sought at each hump, and any that converged was relaxed down both sides, until saddles, or NEBs with no hump, joined the two ends, or a few rounds had run. The lowest hops found are given, with each sort of end in turn. Rates are from harmonic transition-state theory with quantum modes and no thermal expansion, times Skodje and Truhlar's tunnelling factor for a parabolic barrier. A prefactor is one saddle's rate divided by exp(−barrier/kT), so it includes the zero-point energy, which the barrier leaves out. Every method's rate has r²SCAN's prefactor, in which any other mode within 15 cm⁻¹ of zero counts as 15. The modes are the whole cell's, at the lower cutoff. Structures and charges are r²SCAN's. A way that was still unjoined after a few rounds of NEBs was dropped, unless those put it under every joined hop, in which case more were run. In, Ga and Zn count as bonded to O, F or N within 2.65, 2.35 and 2.5 Å, and to Cl within 0.35 more. Two anions are bonded within 2.1 Å, or 2.3 with Cl. A metal's count of O leaves out an added O₂. Its bond to O is broken or made if it passes that length by 0.15 Å on both sides.", "film's_making": "The film is modelled by 8 cubic, periodic and stoichiometric cells of 174 atoms, with no surface and no hydrogen of their own. A learned potential cooled each from a melt, at 10 K/ps from 1,900 to 700 K, at no pressure. r²SCAN relaxed the cells to zero pressure, though a cube keeps a shear stress of about 1 GPa, and aged them: it put a vacancy (neutral, and +2) or a proton at each O, or a hydride beside each metal atom, relaxed, undid that and relaxed again, and kept any form that was over 0.04 eV lower with no O–O or metal–metal bond. A wider search can still find lower ones. A sputtered or ALD film isn't made so, and its structure may differ.", "known_errors": "At 14 sites of seven such defects in two compositions, r²SCAN's search was repeated with about twice the starts and paths. Two, of F and Cl in an O's place, found lower starts and hadn't ended. Of the others' 14 lowest barriers, eight stayed within 0.05 eV, and six fell, by 3 to 23%, so a lower hop is often missed. Converged again in cells four times as large, in r²SCAN at the lower cutoff, 13 barriers moved by 0.06 eV (root mean square; 4% of their mean), and one of them by about 20%. Another, which moves 26 atoms, didn't converge there. At the same structures, 94 r²SCAN barriers, none of them O₂'s, differed in VASP by 0.05 eV (root mean square; 4% of their mean), and the oxide ion's by 9%. Against the RPA at the same structures, 131 barriers of F, Cl, N₂ and the oxide ion differed by 8% in r²SCAN, 4% in HSE06, 5% in DD-PBE0 and 14% in HISS (root mean squares, over their mean of 1.3 eV). These defects' prefactors weren't tested, and nor was the harmonic approximation.", "lab_check": "We know of no measured barrier or rate that is surely this defect's, so these values are unchecked.", "cell": {"atoms": "In36 Ga24 Zn12 O102", "side_Å": 13.08, "film's_density_g/cm³": 6.15}, "site": "cell 8, site 126, an O that was chosen at random, apart from its cell's others", "charges": [{"charge": "−1", "start": {"it_is": "a chloride ion", "its_anions": [{"atom": "Cl", "its_metals_(and_how_many_O_each_has)": "In at 2.60 Å (5 O), In at 2.69 Å (5 O)", "Bader_charge_e": -0.69}]}, "search": "42 relaxations at neighbouring places, 51 NEBs and 29 saddles, some of which may be the same", "hops": [{"hop": "Cl moves to another place", "its_move_Å": 3.07, "its_metals": {"kept": "In", "lost": "In", "gained": "In2"}, "saddles_on_the_way": 4, "film's_change": {"furthest_move": "Cl by 3.07 Å", "move_over_0.5_Å": "1 Cl, 20 O, 8 In, 4 Ga and 3 Zn", "bonds_broken": "15 In–O, 3 Ga–O and 3 Zn–O", "bonds_made": "15 In–O, 5 Ga–O and 2 Zn–O"}, "saddle": {"its_unstable_mode_moves_most": "O", "its_anions": [{"atom": "Cl", "its_metals_(and_how_many_O_each_has)": "In at 2.55 Å (4 O), In at 2.67 Å (5 O)", "Bader_charge_e": -0.69}], "moving_O's_metals": "In at 2.15 Å (4 O), In at 2.23 Å (5 O), In at 2.28 Å (6 O), In at 2.46 Å (6 O)", "atoms_within_3.5_Å_of_the_moving_O_xyz": "O 0.00 0.00 0.00; In 0.63 0.57 -1.97; In 1.68 -0.82 1.22; In -2.19 0.33 -0.51; In -0.31 -2.38 -0.56; O -1.32 -0.15 -2.33; In -0.45 1.92 2.01; O 0.38 -2.36 1.49; O 1.55 -1.33 -2.02; O -2.26 -1.78 -0.01; O -2.30 1.11 1.46; O 1.36 0.65 2.59; Cl 1.70 2.45 -0.61; O 3.14 -0.02 0.01", "imaginary_wavenumber_cm⁻¹": 99}, "end": {"it_is": "a chloride ion", "its_anions": [{"atom": "Cl", "its_metals_(and_how_many_O_each_has)": "In at 2.53 Å (5 O), In at 2.59 Å (4 O), In at 2.94 Å (5 O)", "Bader_charge_e": -0.67}]}, "end_over_the_start_eV": {"r²SCAN": 1.1, "HSE06": 1.26, "DD-PBE0": 1.28, "HISS": 1.49, "HSE06, relaxed": 1.28}, "barrier_eV": {"r²SCAN": 1.77, "HSE06": 1.87, "DD-PBE0": 1.89, "HISS": 2.06, "HSE06, relaxed": 1.89}, "barrier's_range_across_methods": {"eV": 0.29, "percent_of_their_mean": 15}, "zero-point_change_eV": -0.05, "rates": {"100 °C": {"prefactor_THz": 64.0, "log10_of_the_rate_per_second": {"r²SCAN": -10.1, "HSE06": -11.5, "DD-PBE0": -11.7, "HISS": -14.0, "HSE06, relaxed": -11.8}, "range_in_decades": 3.9}, "250 °C": {"prefactor_THz": 54.0, "log10_of_the_rate_per_second": {"r²SCAN": -3.3, "HSE06": -4.3, "DD-PBE0": -4.5, "HISS": -6.1, "HSE06, relaxed": -4.5}, "range_in_decades": 2.7}, "400 °C": {"prefactor_THz": 50.0, "log10_of_the_rate_per_second": {"r²SCAN": 0.4, "HSE06": -0.3, "DD-PBE0": -0.4, "HISS": -1.7, "HSE06, relaxed": -0.5}, "range_in_decades": 2.1}}, "notes": ["Much of the cell rearranges on the way, so its barrier and prefactor may depend strongly on the cell's size."]}, {"hop": "Cl moves to another place", "its_move_Å": 2.49, "its_metals": {"kept": "none", "lost": "In2", "gained": "In5"}, "saddles_on_the_way": 3, "film's_change": {"furthest_move": "Cl by 2.49 Å", "move_over_0.5_Å": "1 Cl, 15 O, 4 Ga, 2 Zn and 7 In", "bonds_broken": "9 In–O, 3 Ga–O and 2 Zn–O", "bonds_made": "8 In–O, 3 Ga–O and 1 Zn–O"}, "saddle": {"its_unstable_mode_moves_most": "Cl", "its_anions": [{"atom": "Cl", "its_metals_(and_how_many_O_each_has)": "In at 2.57 Å (6 O), In at 2.66 Å (5 O), In at 2.94 Å (5 O)", "Bader_charge_e": -0.67}], "atoms_within_3.5_Å_of_the_moving_Cl_xyz": "Cl 0.00 0.00 0.00; In 2.52 -0.47 0.21; In -0.87 1.00 -2.30; O -2.40 0.57 -1.04; O 2.25 1.30 -1.04; O 1.22 -2.54 -0.52; O -1.37 1.35 2.15; O 1.83 0.15 2.28; In 0.61 1.92 2.14; O -0.31 -2.14 2.11; In -2.89 0.66 0.91; O 0.43 -0.88 -2.99; Ga 0.07 -3.28 0.70; Ga 0.95 -1.19 3.14", "imaginary_wavenumber_cm⁻¹": 69}, "end": {"it_is": "a chloride ion", "its_anions": [{"atom": "Cl", "its_metals_(and_how_many_O_each_has)": "In at 2.55 Å (5 O), In at 2.59 Å (5 O), In at 2.94 Å (5 O), In at 2.99 Å (5 O), In at 3.00 Å (5 O)", "Bader_charge_e": -0.67}]}, "end_over_the_start_eV": {"r²SCAN": 1.55, "HSE06": 1.64, "DD-PBE0": 1.64, "HISS": 1.73, "HSE06, relaxed": 1.66}, "barrier_eV": {"r²SCAN": 2.54, "HSE06": 2.67, "DD-PBE0": 2.68, "HISS": 2.84, "HSE06, relaxed": 2.69}, "barrier's_range_across_methods": {"eV": 0.3, "percent_of_their_mean": 11}, "zero-point_change_eV": -0.06, "rates": {"100 °C": {"prefactor_THz": 130.0, "log10_of_the_rate_per_second": {"r²SCAN": -20.2, "HSE06": -21.9, "DD-PBE0": -22.1, "HISS": -24.2, "HSE06, relaxed": -22.2}, "range_in_decades": 4.0}, "250 °C": {"prefactor_THz": 110.0, "log10_of_the_rate_per_second": {"r²SCAN": -10.4, "HSE06": -11.6, "DD-PBE0": -11.8, "HISS": -13.3, "HSE06, relaxed": -11.9}, "range_in_decades": 2.9}, "400 °C": {"prefactor_THz": 100.0, "log10_of_the_rate_per_second": {"r²SCAN": -5.0, "HSE06": -6.0, "DD-PBE0": -6.1, "HISS": -7.2, "HSE06, relaxed": -6.1}, "range_in_decades": 2.2}}, "notes": ["Much of the cell rearranges on the way, so its barrier and prefactor may depend strongly on the cell's size."]}], "barriers_of_the_other_hops_that_were_found,_in_r²SCAN_at_the_lower_cutoff_eV": [3.08, 3.58], "notes": ["While its hops were searched, it settled 1.03 eV under the first search's lowest form, in r²SCAN, and they start from there."]}], "note_on_the_runs": "A run of rough relaxations has up to four, with the time of all and the steps of the longest.", "run_times": ["rough r²SCAN relaxations of a search, in our DFT code, 12 runs (175 atoms): 174 to 1,661 s each on 4 vCPUs (AMD EPYC, AMD EPYC 9755, Intel Xeon).", "rough r²SCAN bands, with their saddles and descents, in our DFT code, 51 runs (175 atoms): 221 to 4,248 s each on 4 vCPUs (AMD EPYC, AMD EPYC 9755, Intel Xeon).", "r²SCAN saddle search and single point, in our DFT code, 2 runs (175 atoms): 295 to 396 s each on 8 vCPUs (AMD EPYC 9755).", "single points in HSE06, DD-PBE0, HISS, with the search for lower states, in our DFT code, 4 runs (175 atoms): 41 to 42 s each on one H100.", "HSE06 saddle search and single point, in our DFT code, 2 runs (175 atoms): 30 to 33 s each on one H100.", "r²SCAN relaxation and single point, in our DFT code, 2 runs (175 atoms): 274 to 286 s each on 8 vCPUs (AMD EPYC 9755).", "HSE06 relaxation and single point, in our DFT code, 2 runs (175 atoms): 23 s each on one H100.", "the whole cell's rough r²SCAN force constants, by finite differences, in our DFT code, 3 runs (175 atoms): 195 to 254 s each on one H100."]}